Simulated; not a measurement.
{"series": "Adsorption of the hydrogen halides on bare α-Al₂O₃(1-102)", "what_changes": "the halogen", "about": "These values are gathered from the members' own records, and the series may have further members that aren't given here. A pair of members is compared in the methods that have both. The methods disagree on it if two put it in opposite orders, each by more than any stated margin, and it's otherwise too close to tell if one is within that margin. Signs are counted likewise. A percentage is null where the mean size is within the margin. Agreement between methods doesn't show that they're right.", "quantities": [{"quantity": "adsorption energy, in eV", "methods_and_checks": ["Plane-wave PAW DFT, with one adsorbate in a periodic slab's cell. A learned potential proposed the poses, r²SCAN+rVV10 relaxed the best, and the other functionals took its lowest structure, which they relaxed again on metals and left as it was elsewhere, so another form may be lower in them. Each value is for the lowest structure found in which the adsorbate stays whole, counted from the clean slab and the free adsorbate, and is negative for binding. A member that reacted in every start, or in effect in its lowest structure, is missing. Reactions weren't searched for and no barrier was calculated, so a member with no remark on a lower product may be only metastable too. Members can also differ in their cell, as each one's coverage shows, and unlike surfaces in their slab's thickness and in how fully they're ended."], "members": [{"member": "HCl", "note": "0.8 per nm²; Cl bonded to the surface's Al at 2.55 Å; the search also met a lower product of a reaction, at -2.04 eV in r²SCAN+rVV10; its class is unchecked against measurements", "r²SCAN+rVV10": -0.56, "rev-vdW-DF2": -0.48, "RPBE-D3": -0.43, "HSE06-D3": -0.56, "ωB97M-V": -0.56}, {"member": "HBr", "note": "0.8 per nm²; Br bonded to the surface's Al at 2.72 Å; the search also met a lower product of a reaction, at -2.05 eV in r²SCAN+rVV10; its class is unchecked against measurements", "r²SCAN+rVV10": -0.59, "rev-vdW-DF2": -0.51, "RPBE-D3": -0.51, "HSE06-D3": -0.63, "ωB97M-V": -0.59}], "agreement": {"margin": 0.05, "all methods": {"on_each_member's_sign": {"agree": 2, "disagree": 0}, "on_each_pair's_order": {"agree": 0, "disagree": 0, "too_close_to_tell": 1}}, "rev-vdW-DF2 against r²SCAN+rVV10": {"on_each_member's_sign": {"agree": 2, "disagree": 0}, "on_each_pair's_order": {"agree": 0, "disagree": 0, "too_close_to_tell": 1}, "mean_difference": 0.08, "mean_absolute_difference_as_percent_of_the_mean_size": 13.9, "mean_absolute_difference_in_changes_between_members_as_percent_of_their_mean_size": null}, "RPBE-D3 against r²SCAN+rVV10": {"on_each_member's_sign": {"agree": 2, "disagree": 0}, "on_each_pair's_order": {"agree": 0, "disagree": 0, "too_close_to_tell": 1}, "mean_difference": 0.105, "mean_absolute_difference_as_percent_of_the_mean_size": 18.3, "mean_absolute_difference_in_changes_between_members_as_percent_of_their_mean_size": null}, "HSE06-D3 against r²SCAN+rVV10": {"on_each_member's_sign": {"agree": 2, "disagree": 0}, "on_each_pair's_order": {"agree": 0, "disagree": 0, "too_close_to_tell": 1}, "mean_difference": -0.02, "mean_absolute_difference_as_percent_of_the_mean_size": 3.5, "mean_absolute_difference_in_changes_between_members_as_percent_of_their_mean_size": null}, "ωB97M-V against r²SCAN+rVV10": {"on_each_member's_sign": {"agree": 2, "disagree": 0}, "on_each_pair's_order": {"agree": 0, "disagree": 0, "too_close_to_tell": 1}, "mean_difference": 0.0, "mean_absolute_difference_as_percent_of_the_mean_size": 0.0, "mean_absolute_difference_in_changes_between_members_as_percent_of_their_mean_size": null}}}]}